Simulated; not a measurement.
{"title": "Hf dissolved in Ti₃SiC₂", "series": ["Guests in Ti₃SiC₂, on the Si site", "Guests in Ti₃SiC₂, on the Ti site", "Hf in conducting carbides, on a metal's site", "Hf in conducting carbides, on a non-metal's site"], "method": "Plane-wave PAW DFT in our DFT code, in a neutral periodic cell of the ideal crystal, of fixed size, at 0 K, with no zero-point energy or spin–orbit coupling. The learned potential PET-OMat-S 1.0 proposed starting structures, and gives none of the values. r²SCAN relaxed them with quicker settings: a 2×2×2 k-mesh, a smearing of 0.2 eV, coarser grids, larger cores for a host's late metals, and plane waves that fade out around 390 eV. r²SCAN's energies are single points at those structures, on a 6×6×4 mesh (interpolated from a coarser one) with that cutoff at 390 eV and a search for lower electronic and magnetic states, and are extrapolated from a smearing of 0.1 eV to none. PBEsol, RPBE and optB86b-vdW gave single points on the coarse mesh, with spin only where r²SCAN has moments and with those structures stretched to each one's own lattice, and take r²SCAN's correction for the mesh.", "definitions": "A solution energy is that of putting one guest atom in the crystal, and is positive where that costs energy. The guest comes from hexagonal close-packed Hf. A removed host atom joins its own pure element (hexagonal close-packed Ti; diamond-cubic Si; diamond), so energies for different sites aren't for one equilibrium. A relaxation volume is by how much the defect would swell the crystal at a fixed shape (which the bulk modulus also assumes), from the cell's pressure. The strain energy is roughly what that swelling would take off the solution energy, and hasn't been taken off.", "known_errors": "These solution energies haven't been checked against measurements. In tests, a final mesh 1.6 times as dense moved 9 solution energies by 0.03 eV on average (0.9% of their size, and 0.06 eV at most). Cells of twice the size moved 15 solution energies by 0.05 eV on average (1.4% of their size, and 0.19 eV at most). VASP in our DFT code's place moved 9 solution energies by 0.01 eV on average (0.3% of their size, and 0.03 eV at most).", "host": {"name": "Ti₃SiC₂", "structure": "layered MAX phase", "space_group": "P6_3/mmc (194)", "r²SCAN lattice constants, Å": [3.067, 3.067, 17.681], "r²SCAN bulk modulus, GPa": 193, "supercell": "192 sites, at least 12.27 Å from their images", "formation energy, eV per atom": {"r²SCAN": -0.97, "PBEsol": -0.93, "RPBE": -0.86, "optB86b-vdW": -0.93}, "r²SCAN mean Bader charges, e": {"Ti": 1.62, "Si": -1.04, "C": -1.92}}, "sites": {"on the Ti site": {"solution energy, eV": {"against pure Ti": {"r²SCAN": 0.23, "PBEsol": 0.27, "RPBE": 0.23, "optB86b-vdW": 0.26}}, "agreement": "r²SCAN, PBEsol, RPBE and optB86b-vdW put it from 0.23 to 0.27 eV, a spread of 17% of r²SCAN's value.", "in r²SCAN": {"guest's nearest atoms' distances, Å": {"C": [2.19, 2.19, 2.19], "Si": [2.74, 2.75, 2.75]}, "guest's Bader charge, e": 1.74, "guest's Bader volume, Å³": 12.2, "guest's moment, μB": 0.0, "relaxation volume, Å³": 5.2, "those distances in the perfect crystal, Å": {"C": [2.09, 2.09, 2.09], "Si": [2.7, 2.7, 2.7]}, "guest's distance from the site, Å": 0.13, "largest move of a host atom, Å": 0.18, "strain energy of the fixed cell, eV": 0.01, "atoms around the guest (x y z from it, Å)": "C -1.56 0.90 1.24; C 1.56 0.90 1.24; C 0.00 -1.81 1.24; Si 0.00 1.94 -1.94; Si -1.69 -0.97 -1.94; Si 1.69 -0.98 -1.94; Ti 0.00 1.77 2.51; Ti -1.54 -0.89 2.51; Ti 1.54 -0.89 2.51; Ti -3.09 0.00 0.14; Ti -1.54 -2.68 0.14; Ti -1.55 2.68 0.14; Ti 1.55 2.68 0.14; Ti 1.54 -2.68 0.14; Ti 3.09 0.00 0.14", "each Wyckoff site's energy over the lowest, with the quicker settings, eV": [["2a", 0.06], ["4f", 0.0]]}}, "on the Si site": {"solution energy, eV": {"against pure Si": {"r²SCAN": 1.61, "PBEsol": 1.79, "RPBE": 1.65, "optB86b-vdW": 1.63}}, "agreement": "r²SCAN, PBEsol, RPBE and optB86b-vdW put it from 1.61 to 1.79 eV, a spread of 11% of r²SCAN's value.", "in r²SCAN": {"guest's nearest atoms' distances, Å": {"Ti": [2.77, 2.77, 2.78, 2.78, 2.79, 2.79], "Si": [2.95, 2.95, 2.96, 2.96, 2.97, 2.97]}, "guest's Bader charge, e": 0.36, "guest's Bader volume, Å³": 18.4, "guest's moment, μB": 0.18, "relaxation volume, Å³": 7.5, "those distances in the perfect crystal, Å": {"Ti": [2.7, 2.7, 2.7, 2.7, 2.7, 2.7], "Si": [3.07, 3.07, 3.07, 3.07, 3.07, 3.07]}, "guest's distance from the site, Å": 0.01, "largest move of a host atom, Å": 0.13, "strain energy of the fixed cell, eV": 0.01, "atoms around the guest (x y z from it, Å)": "Ti -0.01 -1.78 2.13; Ti -0.01 -1.78 -2.13; Ti 1.54 0.91 2.13; Ti 1.54 0.91 -2.13; Ti -1.56 0.91 2.13; Ti -1.56 0.91 -2.13; Si 1.42 -2.59 0.00; Si -1.43 -2.58 0.00; Si 2.95 0.08 0.00; Si 1.52 2.54 0.00; Si -2.97 0.07 0.00; Si -1.54 2.54 0.00"}}}, "run_times": ["r²SCAN relaxation of the perfect supercell, in our DFT code (192 atoms): 189 s on 16 vCPUs (AMD EPYC).", "r²SCAN single points at the full cutoff, on the fine mesh with a search for lower electronic states, and on the coarse mesh, in our DFT code (192 atoms): 1,131 s on 32 vCPUs (AMD EPYC).", "single points in PBEsol, RPBE, optB86b-vdW, in our DFT code (192 atoms): 349 s on 8 vCPUs (AMD EPYC).", "relaxations of a reference crystal or molecule in each functional, in our DFT code, 10 runs (2 to 12 atoms): 4 to 38 s each on 8 vCPUs (AMD EPYC).", "a search for single sites' forms with the learned potential PET-OMat-S 1.0, which only proposes structures, 2 runs (192 atoms): 93 to 168 s each on 4 vCPUs (Intel Xeon).", "r²SCAN relaxations of one site, in our DFT code, 2 runs (192 atoms): 226 to 524 s each on 8 vCPUs (AMD EPYC 9755).", "r²SCAN single points at the full cutoff, on the fine mesh with a search for lower electronic states, and on the coarse mesh, in our DFT code, 2 runs (192 atoms): 62 to 96 s each on one H100.", "single points in PBEsol, RPBE, optB86b-vdW, in our DFT code, 2 runs (192 atoms): 14 to 38 s each on one H100."]}